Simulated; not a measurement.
{"reaction": "MoF6 + Al(CH3)2Cl → MoClF5 + Al(CH3)2F", "what": "Exchange of ligands in the gas: F on Mo changes places with Cl on the Al of Al(CH3)2Cl.", "about": "One reaction of two uncharged molecules in the gas. The first is a precursor for atomic layer or chemical vapour deposition, a fragment of one or the product of its earlier exchanges, and the other a co-reactant, etchant, by-product or radical that it may meet. Such reactions run where doses overlap, and are only analogues of those on a surface. The reaction was listed by rule, so the same pair may react faster in another way, and its molecules may never have been made. Each is taken as a monomer, though some, such as BH3 and many of Al's, dimerise. Formulas show which atoms are joined, and no multiple bonds.", "method": {"program": "PySCF 2.15.1, in Gaussian basis sets with density fitting. Elements beyond Kr have scalar-relativistic core potentials, and lighter ones no relativity.", "search": "The learned potential OrbMol-v2 searched each molecule's shapes, conformers and spins. It sought the path from random guesses with the bonds half made, and by drawing the free molecules together, and followed each saddle down on both sides. Isomers of one complex are taken to interconvert freely.", "structures": "The lowest few forms of each molecule and the lowest path's saddles were relaxed in ωB97X-D3(BJ), in def2-TZVP with def2-SVP on C and H. So were that path's intermediates, and the reactants' complex and the deepest one where the potential binds them by over 34 kJ/mol, in one whole spin. That functional also gave the harmonic vibrations (by finite differences), the dipoles, the Mayer bond orders and the Hirshfeld charges, whose free atoms are spherical, spin-restricted Hartree–Fock ones.", "energies": "Single points on those structures in def2-TZVPD, with no counterpoise correction. ωB97M-V is the main method, and each molecule has the spin that is lowest in it. Open shells are unrestricted, and so is a singlet saddle, pair's complex or molecule with a partly filled d shell, where ωB97X-D3(BJ) finds that lower. Those states were tested for stability only in that functional, from which the others start. The d⁰ molecules of Cr, Ru and Os were tested too, unless a doubt says otherwise, but are taken as open shells only where all four functionals prefer that by 8 kJ/mol or more, since exact exchange favours it. Other singlet molecules are restricted and untested. r²SCAN has no exact exchange, and usually puts barriers too low. Spin–orbit coupling is left out, but for the levels of free O, OH and halogen atoms, which are from separate first-order PBE0 runs in our DFT code.", "CCSD(T)": "On restricted Hartree–Fock orbitals with a frozen core, in def2-TZVPP, plus MP2's change on going to def2-QZVPP. It isn't extrapolated to a complete basis. Transition metals' outer s and p shells, and the d shells of Ga to Br and In to I, are correlated in these valence bases with no counterpoise correction, which overbinds their saddles and complexes (by up to 26 kJ/mol, or 39%, in a few tests in MP2).", "thermal_terms": "Ideal gases at 1 bar, of rigid rotors with unscaled harmonic vibrations, each in one conformer. The entropy of modes under about 100 cm⁻¹ is damped by Grimme's formula. All the methods share these terms.", "rates": "Transition-state theory from the free reactants over each saddle, with Eckart's tunnelling. That is in series with their meeting, as hard spheres 5 Å across, and with the products' parting, by detailed balance with such a meeting (or for a single product, with its falling apart at kT/h). They're forward rates, in the limit of high pressure, with any complex in a steady state. An error of 10 kJ/mol changes one eightfold at 300 °C. The shared entropies' error can be tenfold too, and isn't in the spread."}, "known_errors": ["Against measurements on small molecules, ωB97M-V missed three of our five marks. Its reaction enthalpies are off by 7 kJ/mol on average (8%) in 27 cases with no transition metal, which passed, and by 20 (24%) in 14 with one, which missed. Its 16 rates of abstraction are off threefold on average, which passed. Its 12 other rates are off twentyfold, and their changes between like cases by 106%, which missed. The worst are its only two of transition metals: Ti(NMe2)4 with NH3 is ten million times too slow, for no known reason, and Fe(CO)4 with H2, which changes spin, 20,000 times too fast. Its 20 activation energies are off by 7 kJ/mol (42%), which missed. In that order CCSD(T), which lacks that Ti case, is off by 6%, 16%, elevenfold, eightfold and 21%. Four more cases have no calculated rate. Nearly all the rates are of silanes and germanes, and none is of Mo, W, Ru, Rh or Ir, nor of an exchange between centres, a silylation, an addition to an oxo or a transfer of O.", "In 47 random cases with a rate, most of them small, a separate search from other random starts gave one over ten times higher in 1 (2%), by 300,000 times, and over ten times lower in 2.", "DFT refines only the potential's lowest saddle for a stage, unless that fails. "], "molecules": {"MoF6": {"spin": "singlet", "reacting_bonds": ["Mo–F 1.82 Å, order 0.97"], "charges_e": ["Mo +1.15"], "dipole_D": 0.0, "symmetry_number": 24}, "Al(CH3)2Cl": {"spin": "singlet", "reacting_bonds": ["Al–Cl 2.11 Å, order 1.14"], "charges_e": ["Al +0.58"], "dipole_D": 2.18, "symmetry_number": 2}, "MoClF5": {"spin": "singlet", "reacting_bonds": ["Mo–Cl 2.24 Å, order 1.19"], "charges_e": ["Mo +1.06"], "dipole_D": 0.99, "symmetry_number": 4}, "Al(CH3)2F": {"spin": "singlet", "reacting_bonds": ["Al–F 1.67 Å, order 1.06"], "charges_e": ["Al +0.65"], "dipole_D": 1.97, "symmetry_number": 2}}, "reaction_enthalpy_at_298_K_kJ_mol": {"ωB97M-V": 11.4, "PW6B95-D3(BJ)": 0.1, "PBE0-D3(BJ)": 5.3, "r²SCAN-D4": 5.6, "CCSD(T)": 0.3, "range": "11.3 kJ/mol, of values near zero", "signs": "too near zero to tell"}, "of_which_zero_point_kJ_mol": -0.8, "reaction_entropy_at_298_K_J_mol_K": 16.6, "ωB97M-V_reaction_free_energy_at_1_bar_kJ_mol": {"100 °C": 5.2, "200 °C": 3.6, "300 °C": 2.0, "400 °C": 0.4}, "paths": [{"whole_spin": "singlet", "tries": 128, "path": "The lowest found. A lower one may exist.", "stages": [{"saddle_between": "the reactants' complex and an intermediate with both the old and the new bonds, by descents on the potential, whose saddle is like this one", "imaginary_mode_cm-1": "88i", "enthalpy_over_the_free_reactants_at_298_K_kJ_mol": {"ωB97M-V": -8.5, "PW6B95-D3(BJ)": -11.3, "PBE0-D3(BJ)": -6.4, "r²SCAN-D4": -14.0, "range": "7.6 kJ/mol, 76% of their mean size", "signs": "agree"}, "of_which_zero_point_kJ_mol": 3.9, "entropy_at_298_K_J_mol_K": -165.5, "parting": ["Mo–F 1.93 Å, order 0.58", "Al–Cl 2.16 Å, order 0.95"], "forming": ["Mo–Cl 3.45 Å, order 0.17", "Al–F 2.01 Å, order 0.26"], "charge_on_the_first_reactants_atoms_e": 0.2, "structure_Å": "Mo 0.00 0.00 0.00; F -1.77 -0.22 -0.26; F 0.03 -1.75 -0.46; F 0.08 0.76 -1.63; F 0.65 1.73 0.55; F -0.33 -0.15 1.76; F 1.78 -0.37 0.11; Al -0.19 3.53 0.83; C 0.64 4.53 -0.61; H 0.17 5.53 -0.72; H 0.53 4.02 -1.58; H 1.71 4.70 -0.44; C 0.11 3.77 2.73; H -0.42 4.66 3.11; H 1.18 3.90 2.97; H -0.26 2.91 3.32; Cl -2.13 2.70 0.34"}, {"saddle_between": "an intermediate with both the old and the new bonds and the products' complex, by descents on the potential, whose saddle is like this one", "imaginary_mode_cm-1": "88i", "enthalpy_over_the_free_reactants_at_298_K_kJ_mol": {"ωB97M-V": 14.3, "PW6B95-D3(BJ)": 5.0, "PBE0-D3(BJ)": 13.1, "r²SCAN-D4": 9.4, "range": "9.3 kJ/mol, 89% of their mean size", "signs": "agree"}, "of_which_zero_point_kJ_mol": 3.9, "entropy_at_298_K_J_mol_K": -164.4, "parting": ["Mo–F 3.07 Å, order 0.09", "Al–Cl 2.55 Å, order 0.27"], "forming": ["Mo–Cl 2.36 Å, order 0.91", "Al–F 1.69 Å, order 0.92"], "charge_on_the_first_reactants_atoms_e": -0.03, "structure_Å": "Mo 0.00 0.00 0.00; F -1.10 0.23 -1.41; F -0.35 -2.50 -1.73; F 1.31 -0.63 -1.05; F 0.79 1.60 -0.35; F -0.72 1.05 1.30; F 0.92 -0.86 1.30; Al -1.90 -3.04 -1.30; C -3.37 -2.26 -2.30; H -3.18 -1.21 -2.58; H -4.31 -2.29 -1.72; H -3.56 -2.81 -3.24; C -1.98 -4.72 -0.33; H -1.13 -4.85 0.35; H -1.98 -5.58 -1.02; H -2.91 -4.80 0.27; Cl -1.73 -1.46 0.68"}], "lowest_complexes_found": [{"what": "the products' complex", "enthalpy_over_the_free_reactants_at_298_K_kJ_mol": {"ωB97M-V": -52.9, "PW6B95-D3(BJ)": -65.1, "PBE0-D3(BJ)": -46.7, "r²SCAN-D4": -58.8, "range": "18.4 kJ/mol, 33% of their mean size", "signs": "agree"}, "entropy_at_298_K_J_mol_K": -181.2, "parting": ["Mo–F 2.11 Å, order 0.46", "Al–Cl 3.53 Å, order 0.00"], "forming": ["Mo–Cl 2.23 Å, order 1.31", "Al–F 1.83 Å, order 0.53"], "other_bonds_between_the_two": ["F–Al 1.83 Å, order 0.52"], "charge_on_the_first_reactants_atoms_e": -0.07}, {"what": "an intermediate with both the old and the new bonds", "enthalpy_over_the_free_reactants_at_298_K_kJ_mol": {"ωB97M-V": -36.6, "PW6B95-D3(BJ)": -42.4, "PBE0-D3(BJ)": -31.2, "r²SCAN-D4": -38.7, "range": "11.2 kJ/mol, 30% of their mean size", "signs": "agree"}, "entropy_at_298_K_J_mol_K": -173.0, "parting": ["Mo–F 2.10 Å, order 0.43", "Al–Cl 2.31 Å, order 0.54"], "forming": ["Mo–Cl 2.55 Å, order 0.77", "Al–F 1.82 Å, order 0.53"], "charge_on_the_first_reactants_atoms_e": -0.01}, {"what": "the reactants' complex", "enthalpy_over_the_free_reactants_at_298_K_kJ_mol": {"ωB97M-V": -23.7, "PW6B95-D3(BJ)": -26.7, "PBE0-D3(BJ)": -22.8, "r²SCAN-D4": -29.7, "range": "6.9 kJ/mol, 27% of their mean size", "signs": "agree"}, "entropy_at_298_K_J_mol_K": -138.0, "parting": ["Mo–F 1.88 Å, order 0.68", "Al–Cl 2.14 Å, order 1.06"], "forming": ["Mo–Cl 3.99 Å, order 0.03", "Al–F 2.13 Å, order 0.18"], "charge_on_the_first_reactants_atoms_e": 0.21}]}], "rates": {"°C": [100, 200, 300, 400], "log10_rate_constant_cm3_per_molecule_and_s": {"ωB97M-V": [-17.1, -16.6, -16.2, -15.9], "PW6B95-D3(BJ)": [-15.8, -15.5, -15.3, -15.2], "PBE0-D3(BJ)": [-16.9, -16.4, -16.1, -15.8], "r²SCAN-D4": [-16.4, -16.0, -15.7, -15.5], "range": [1.3, 1.1, 0.9, 0.7]}, "ωB97M-V_log10_chance_per_collision": [-7.5, -7.0, -6.7, -6.5], "ωB97M-V_limited_at_300_°C_by": "a saddle", "ωB97M-V_tunnelling_factor_at_the_highest_saddle": [1.0, 1.0, 1.0, 1.0]}, "run_times": ["search over shapes, conformers and spins, with the learned potential OrbMol-v2, 4 runs (7 to 10 atoms): 19 to 28 s each on 4 vCPUs (AMD EPYC).", "ωB97X-D3(BJ) relaxations and vibrations, and single points in four functionals, in PySCF, 2 runs (7 atoms): 222 to 398 s each on 8 vCPUs (AMD EPYC, Intel Xeon).", "ωB97X-D3(BJ) relaxations and vibrations, and single points in four functionals, in PySCF, 2 runs (10 atoms): 127 to 141 s each on 4 vCPUs (AMD EPYC).", "search for a reaction's path, with the learned potential OrbMol-v2, 2 runs (17 atoms): 243 to 429 s each on 16 vCPUs (AMD EPYC, Intel Xeon).", "ωB97X-D3(BJ) saddle search and vibrations, and single points in four functionals, in PySCF, 2 runs (17 atoms): 1,189 to 1,619 s each on 16 vCPUs (AMD EPYC).", "ωB97X-D3(BJ) relaxation of a complex, its vibrations, and single points in four functionals, in PySCF, 3 runs (17 atoms): 1,647 to 2,669 s each on 16 vCPUs (AMD EPYC, Intel Xeon).", "CCSD(T) in a triple-zeta basis, and MP2 in that and a quadruple-zeta one, in PySCF, 2 runs (7 atoms): 585 to 685 s each on 16 vCPUs (AMD EPYC).", "CCSD(T) in a triple-zeta basis, and MP2 in that and a quadruple-zeta one, in PySCF, 2 runs (10 atoms): 167 to 176 s each on 8 vCPUs (AMD EPYC)."]}